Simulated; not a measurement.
{"film": "amorphous In–Ga–Zn oxide (In:Ga:Zn = 1:1:2)", "defect": "one H in an oxygen vacancy", "series": "Single H atoms in oxygen vacancies in amorphous In–Ga–Zn oxide (In:Ga:Zn = 1:1:2), from site to site", "method": "Plane-wave PAW DFT in our DFT code, at the one k-point (¼, ¼, ¼) and at the film's own fixed lattice. r²SCAN found the structures, with the middle of a smooth cutoff at 330 eV in the searches and then at 540 eV. HSE06, DD-PBE0 and HISS are single points at those structures, at 510 eV. DD-PBE0 has 1/ε∞ = 0.28 of exact exchange, by the film's calculated ε∞, and HISS is a double range-separated hybrid. An even number of electrons was relaxed without spin, and then tested for a lower magnetic state in r²SCAN, but in the hybrids only at saddles with a narrow gap. \"HSE06, relaxed\" is no single point, but has each structure converged again in HSE06. At each charge DFT relaxed starting structures about the site, and for a full shell that stayed there a learned potential proposed more. The lowest form at the site was taken, which needn't be the lowest in the cell. Where hops were searched, it then settled, step by step, into any lower minimum that it reaches with its electrons kept, either over less than 0.2 eV or, if that minimum is no hop away, by a way no higher than its lowest hop. Values are for the settled form unless they say otherwise. Only forms with the H on metal were searched, and a hydroxyl beside trapped electrons may lie lower. Further electrons count as the defect's if a metal within 4.2 Å of the H has a good share of them, so their trap may be a new bond beside it. Some starts at −1 moved metals or an O by 1 to 3 Å to make room for one, and how fast such a form arises is unknown. The learned potential followed up only the first round of those starts, and only where that gave a new or lower form. A hop moves an O or H by over 1.5 Å to another site, or changes what an H is bonded to. It keeps any trapped electrons at every minimum and saddle on its way, and in r²SCAN has a barrier back of at least 0.15 eV. Its barrier is r²SCAN's highest saddle over the start, with no zero-point energy or correction for images. Where it has several, those within 0.1 eV of that one were tested too, and some lower ones, as where its prefactor is large. Its rate adds the waiting time over any of them that lengthens the wait by a quarter or more in some method. An untested one may still be the slowest. A rate is along that one way, and counts no time in any minimum but the start. A hop's end may fall further. A single hop may be undone, so these aren't the activation energies of diffusion. Climbing-image nudged elastic bands (NEBs) ran towards the likeliest neighbouring minima. A saddle was sought at each hump, and any that converged was relaxed down both sides, until saddles, or NEBs with no hump, joined the two ends, or a few rounds had run. The lowest hops found are given, with each sort of end in turn. Rates are from harmonic transition-state theory with quantum modes and no thermal expansion, times Skodje and Truhlar's tunnelling factor for a parabolic barrier. A prefactor is one saddle's rate divided by exp(−barrier/kT), so it includes the zero-point energy, which the barrier leaves out. Every method's rate has r²SCAN's prefactor, in which any other mode within 15 cm⁻¹ of zero counts as 15. The modes are the whole cell's, at the lower cutoff. Structures and charges are r²SCAN's. In, Ga and Zn count as bonded to O within 2.65, 2.35 and 2.5 Å, and to H within 2.45, 2.2 and 2.25. A bond to O is broken or made if it passes that by 0.15 Å on both sides. Coordinates are in Å from the O, the vacant site, the H or the middle of two H.", "film's_making": "The film is modelled by 8 cubic, periodic and stoichiometric cells of 162 atoms, with no surface and no hydrogen of their own. A learned potential cooled each from a melt, at 30 K/ps from 1,900 to 700 K, at no pressure. Most compositions were cooled more slowly, but those like this one then tend to crystallise. r²SCAN relaxed the cells to zero pressure, though a cube keeps a shear stress of about 1 GPa, and aged them: it put a vacancy (neutral, and +2) or a proton at each O, or a hydride beside each metal atom, relaxed, undid that and relaxed again, and kept any form that was over 0.04 eV lower with no O–O or metal–metal bond. A wider search can still find lower ones. A sputtered or ALD film isn't made so, and its structure may differ.", "known_errors": "At 34 sites r²SCAN's search was repeated with twice the effort and another seed. Of their 50 lowest barriers, 37 stayed within 0.05 eV. The rest moved by a median of 24%, and three several-fold, mostly as the defect began in another form. At the full cutoff and with opposite finite differences, 12 hops' r²SCAN prefactors moved by 0.08 of a decade (root mean square; 20%), but the harmonic approximation itself wasn't tested. Converged again in cells eight times as large, in r²SCAN at the lower cutoff, 61 barriers moved by 0.10 eV (root mean square; 12% of their mean), and most where the defect rearranges the film widely. Nine more had saddles whose filled level lay over r²SCAN's conduction edge or within 0.3 eV of it, and at least four of those ionised. Even with their electrons kept at the defect, the nine fell by 25% on average (17% in HSE06 at those structures), and two by over 75%. At the same structures, 31 r²SCAN barriers differed in VASP by 0.05 eV (root mean square; 6%). Against the RPA at the same structures, 36 barriers of defects with H were on average 12% lower in r²SCAN, and 7 to 8% in HSE06 and DD-PBE0, while HISS's scattered by 12%. For 24 of bare vacancies, the root mean square difference was 5% in HSE06 and DD-PBE0, 10% in r²SCAN and 14% in HISS.", "lab_check": "We found no measured barrier or rate that is known to be this defect's, so these values are unchecked. Models of films' anneals and transistors' drift that were built on like calculations have missed their tests against measurements.", "cell": {"atoms": "In18 Ga18 Zn36 O90", "side_Å": 12.61, "film's_density_g/cm³": 5.67}, "site": "cell 3, site 109 (In2Zn2), an O that was chosen at random, apart from its cell's others", "charges": [{"charge": "+1", "start": {"vacant_O_site_in_the_perfect_film": {"its_metals_(and_how_many_O_each_has)": "Zn at 1.98 Å (4 O), In at 2.11 Å (5 O), Zn at 2.13 Å (4 O), In at 2.21 Å (6 O)", "Bader_charge_e": -1.29, "electron's_potential_energy_over_the_mean_at_O_eV": -0.21}, "hydrogen_is": "H on metal", "hydrogen": [{"nearest_O_Å": 2.968, "its_metals": "Zn at 1.75 Å (3 O), In at 1.90 Å (4 O)", "Bader_charge_e": -0.46}]}, "search": "36 relaxations at neighbouring places, 20 NEBs and 28 saddles", "hops": [{"hop": "from H on metal to a hydroxyl", "saddles_on_the_way": 1, "H_moves_Å": [3.06], "film's_change": {"furthest_move": "O by 0.57 Å", "move_over_0.5_Å": "1 O"}, "saddle": {"its_unstable_mode_moves_most": "H", "hydrogen": [{"nearest_O_Å": 1.642, "its_metals": "Zn at 1.76 Å (3 O), In at 2.12 Å (4 O)", "Bader_charge_e": -0.07}], "atoms_within_3.5_Å_of_the_moving_H_xyz": "H 0.00 0.00 0.00; O 0.47 -0.79 1.36; Zn 0.68 -0.26 -1.60; In -0.62 2.02 -0.18; O 2.39 0.03 -0.75; Zn -1.10 -0.17 2.35; O -2.13 1.11 1.04; In 2.25 0.40 1.28; O 0.02 -2.09 -1.58; O 0.62 2.22 1.55; Zn -3.05 -0.27 0.03; Zn 0.62 -2.78 1.46", "imaginary_wavenumber_cm⁻¹": 1103}, "end": {"hydrogen_is": "a hydroxyl", "hydrogen": [{"nearest_O_Å": 0.986, "next_O_Å": 2.0, "between_those_O_Å": 2.96, "nearest_O's_metals": "Zn at 2.04 Å (4 O), Zn at 2.06 Å (4 O), In at 2.28 Å (6 O)", "Bader_charge_e": 0.6}], "trapped_electrons": {"of_the_highest_filled_level": "In with 4 O has 19% (and gains 0.67 e), Zn with 3 O has 15% (and gains 0.35 e)", "closest_of_those_metals": "In–Zn at 2.76 Å, against 3.46 in the perfect film"}}, "end_over_the_start_eV": {"r²SCAN": -0.69, "HSE06": -0.77, "DD-PBE0": -0.75, "HISS": -0.64, "HSE06, relaxed": -0.77}, "barrier_eV": {"r²SCAN": 1.44, "HSE06": 1.57, "DD-PBE0": 1.63, "HISS": 1.85, "HSE06, relaxed": 1.56}, "barrier's_range_across_methods": {"eV": 0.41, "percent_of_their_mean": 25}, "zero-point_change_eV": -0.06, "rates": {"100 °C": {"prefactor_THz": 100.0, "log10_of_the_rate_per_second": {"r²SCAN": -5.5, "HSE06": -7.2, "DD-PBE0": -8.0, "HISS": -10.9, "HSE06, relaxed": -7.0}, "range_in_decades": 5.5, "H's_rate_over_D's": 2.6}, "250 °C": {"prefactor_THz": 49.0, "log10_of_the_rate_per_second": {"r²SCAN": -0.2, "HSE06": -1.4, "DD-PBE0": -2.0, "HISS": -4.1, "HSE06, relaxed": -1.3}, "range_in_decades": 3.9, "H's_rate_over_D's": 1.8}, "400 °C": {"prefactor_THz": 37.0, "log10_of_the_rate_per_second": {"r²SCAN": 2.8, "HSE06": 1.8, "DD-PBE0": 1.3, "HISS": -0.3, "HSE06, relaxed": 1.9}, "range_in_decades": 3.0, "H's_rate_over_D's": 1.6}}}, {"hop": "from H on metal to a hydroxyl", "saddles_on_the_way": 1, "H_moves_Å": [3.05], "film's_change": {"furthest_move": "In by 0.33 Å"}, "saddle": {"its_unstable_mode_moves_most": "H", "hydrogen": [{"nearest_O_Å": 1.49, "its_metals": "Zn at 1.66 Å (3 O), In at 2.06 Å (4 O)", "Bader_charge_e": -0.06}], "atoms_within_3.5_Å_of_the_moving_H_xyz": "H 0.00 0.00 0.00; O 1.14 -0.94 0.22; Zn -0.49 -1.29 -0.92; In -1.60 1.12 0.63; In 1.18 -0.55 2.28; O -0.09 2.63 -0.01; O -0.37 1.25 2.42; Zn 0.88 2.11 -1.62; O 2.33 0.96 -1.53; O 0.17 -1.28 -2.72; O -1.12 -3.03 -0.59; O 2.51 1.17 1.81; O -0.34 -1.85 2.88; In 1.15 2.76 1.80; In 2.89 -1.89 -0.56", "imaginary_wavenumber_cm⁻¹": 1206}, "end": {"hydrogen_is": "a hydroxyl", "hydrogen": [{"nearest_O_Å": 1.005, "next_O_Å": 1.57, "between_those_O_Å": 2.55, "nearest_O's_metals": "Zn at 2.08 Å (3 O), In at 2.18 Å (6 O), In at 2.20 Å (5 O)", "Bader_charge_e": 0.62}], "trapped_electrons": {"of_the_highest_filled_level": "In with 4 O has 18% (and gains 0.62 e), Zn with 3 O has 16% (and gains 0.42 e)", "closest_of_those_metals": "In–Zn at 2.74 Å, against 3.46 in the perfect film"}}, "end_over_the_start_eV": {"r²SCAN": -0.73, "HSE06": -0.77, "DD-PBE0": -0.73, "HISS": -0.54, "HSE06, relaxed": -0.76}, "barrier_eV": {"r²SCAN": 1.49, "HSE06": 1.59, "DD-PBE0": 1.64, "HISS": 1.86, "HSE06, relaxed": 1.6}, "barrier's_range_across_methods": {"eV": 0.36, "percent_of_their_mean": 22}, "zero-point_change_eV": -0.06, "rates": {"100 °C": {"prefactor_THz": 170.0, "log10_of_the_rate_per_second": {"r²SCAN": -5.9, "HSE06": -7.2, "DD-PBE0": -8.0, "HISS": -10.8, "HSE06, relaxed": -7.4}, "range_in_decades": 4.9, "H's_rate_over_D's": 2.8}, "250 °C": {"prefactor_THz": 75.0, "log10_of_the_rate_per_second": {"r²SCAN": -0.5, "HSE06": -1.5, "DD-PBE0": -2.0, "HISS": -4.0, "HSE06, relaxed": -1.5}, "range_in_decades": 3.5, "H's_rate_over_D's": 1.8}, "400 °C": {"prefactor_THz": 56.0, "log10_of_the_rate_per_second": {"r²SCAN": 2.6, "HSE06": 1.8, "DD-PBE0": 1.4, "HISS": -0.1, "HSE06, relaxed": 1.8}, "range_in_decades": 2.7, "H's_rate_over_D's": 1.6}}}, {"hop": "from H on metal to a hydroxyl", "saddles_on_the_way": 1, "H_moves_Å": [3.08], "film's_change": {"furthest_move": "Zn by 0.66 Å", "move_over_0.5_Å": "2 Zn", "bonds_broken": "2 Zn–O", "bonds_made": "1 Ga–O and 2 Zn–O"}, "saddle": {"its_unstable_mode_moves_most": "H", "hydrogen": [{"nearest_O_Å": 1.464, "its_metals": "In at 1.98 Å (4 O), In at 2.26 Å (5 O)", "Bader_charge_e": -0.05}], "atoms_within_3.5_Å_of_the_moving_H_xyz": "H 0.00 0.00 0.00; O -1.44 -0.11 -0.22; In 1.19 1.07 1.17; In -0.26 -0.16 -2.24; Zn -1.05 -1.43 1.73; O -0.18 0.10 2.58; Zn -2.05 1.62 0.51; O -0.09 1.95 -2.03; O -0.41 2.68 0.93; Zn 2.58 -1.31 -0.30; O -0.24 -2.28 -2.13; O -1.10 -3.09 0.76; Ga 0.12 -3.34 -0.61", "imaginary_wavenumber_cm⁻¹": 1279}, "end": {"hydrogen_is": "a hydroxyl", "hydrogen": [{"nearest_O_Å": 0.974, "next_O_Å": 2.08, "between_those_O_Å": 3.04, "nearest_O's_metals": "Zn at 1.99 Å (4 O), In at 2.27 Å (6 O), In at 2.39 Å (5 O)", "Bader_charge_e": 0.57}], "trapped_electrons": {"of_the_highest_filled_level": "In with 4 O has 21% (and gains 0.72 e), Zn with 3 O has 15% (and gains 0.33 e)", "closest_of_those_metals": "In–Zn at 2.74 Å, against 3.46 in the perfect film"}}, "end_over_the_start_eV": {"r²SCAN": -0.06, "HSE06": -0.09, "DD-PBE0": -0.05, "HISS": 0.14, "HSE06, relaxed": -0.08}, "barrier_eV": {"r²SCAN": 1.53, "HSE06": 1.62, "DD-PBE0": 1.68, "HISS": 1.95, "HSE06, relaxed": 1.64}, "barrier's_range_across_methods": {"eV": 0.42, "percent_of_their_mean": 25}, "zero-point_change_eV": -0.11, "rates": {"100 °C": {"prefactor_THz": 5800.0, "log10_of_the_rate_per_second": {"r²SCAN": -4.9, "HSE06": -6.1, "DD-PBE0": -7.0, "HISS": -10.6, "HSE06, relaxed": -6.4}, "range_in_decades": 5.6, "H's_rate_over_D's": 3.7}, "250 °C": {"prefactor_THz": 1700.0, "log10_of_the_rate_per_second": {"r²SCAN": 0.5, "HSE06": -0.4, "DD-PBE0": -1.0, "HISS": -3.5, "HSE06, relaxed": -0.5}, "range_in_decades": 4.0, "H's_rate_over_D's": 2.1}, "400 °C": {"prefactor_THz": 1100.0, "log10_of_the_rate_per_second": {"r²SCAN": 3.6, "HSE06": 2.9, "DD-PBE0": 2.4, "HISS": 0.5, "HSE06, relaxed": 2.8}, "range_in_decades": 3.1, "H's_rate_over_D's": 1.8}}, "notes": ["Its prefactor is unusually large, as the modes are much softer at the saddle. The harmonic rate may be too high."]}]}], "note_on_the_runs": "A run of rough relaxations has up to four, with the time of all and the steps of the longest.", "run_times": ["rough r²SCAN relaxations of a search, in our DFT code, 9 runs (162 atoms): 272 to 472 s each on 8 vCPUs (AMD EPYC).", "rough r²SCAN bands, with their saddles and descents, in our DFT code, 20 runs (162 atoms): 221 to 1,793 s each on 8 vCPUs (AMD EPYC, Intel Xeon).", "r²SCAN saddle search and single point, in our DFT code, 3 runs (162 atoms): 256 to 301 s each on 8 vCPUs (AMD EPYC).", "single points in HSE06, DD-PBE0, HISS, with the search for lower states, in our DFT code, 6 runs (162 atoms): 37 to 56 s each on one H200.", "HSE06 saddle search and single point, in our DFT code, 3 runs (162 atoms): 32 to 41 s each on one H200.", "r²SCAN relaxation and single point, in our DFT code, 3 runs (162 atoms): 190 to 246 s each on 8 vCPUs (AMD EPYC).", "HSE06 relaxation and single point, in our DFT code, 3 runs (162 atoms): 20 to 28 s each on one H200.", "the whole cell's rough r²SCAN force constants, by finite differences, in our DFT code, 4 runs (162 atoms): 150 to 200 s each on one H200."]}